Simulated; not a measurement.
{"material": "Fm-3m LiF(100) on Pnma Sb₂Se₃(100)", "family": "junctions of semiconductors and insulators", "design": {"substrate": "Sb2Se3", "film": "LiF", "fit": 1}, "method": "One abrupt interface between two stoichiometric slabs in vacuum, at 0 K, with the film strained to the substrate. Indices are on the axes of each space group's standard setting. Each crystal was relaxed beforehand in r²SCAN+rVV10 in VASP. The learned potential PET-MAD ranked its faces and endings, and with D3 chose the arrangement, and but for magnetic metals and some other magnets set the film's thinning and inner displacements and each slab's far face, which DFT holds as they are. r²SCAN+rVV10 in our DFT code (PAW, 480 eV, dipole correction) relaxed up to 6 Å on each side of the interface, and the same atoms of each slab alone, for up to three pairs of endings. The values are those of the pair with the highest work of separation less the cost of its two cuts, which is the potential's less what the bare slabs gain in DFT. Band edges are those of the unstrained bulk crystals in HSE06, plus any spin–orbit shift from r²SCAN in VASP, lined up by the atoms' potentials in each slab's middle, and followed to the interface along any field there.", "check_against_measurements": {"summary": "The valence offsets were compared with published measurements on 103 pairs, whatever face was measured, and the conduction offsets on 40, many of them derived from measured gaps. They were 0.91 and 0.93 eV off (root mean square). Half of the valence offsets were within 0.38 eV, but 19 missed by over 1 eV, and the worst by 3.9 eV. Sorted afterwards, those with a face that is said to be made neutral by a partly filled plane, or with a warning of a field, did no better than predicting no change, and those with a gap of over 6 eV were about 1.2 eV off. The work and the dipole are unchecked. About a fifth of the library was added after this comparison: most of its magnets, ordered alloys and semimetals, every crystal of over 24 atoms, and those with Pr, Nd or a noble gas.", "properties": {"valence offset": {"bar": "missed, with a mean error in a change of 0.92 eV, against a bar of 0.35 and 1.76 for predicting no change", "least_change_taken_as_resolved": "0.95 eV"}, "conduction offset": {"bar": "missed, with a mean error in a change of 0.70 eV, against a bar of 0.35 and 1.42 for predicting no change", "least_change_taken_as_resolved": "0.95 eV"}}}, "known_limit": "Our DFT code often warns that a k-mesh, which is shifted off Γ, lacks the crystal's symmetry. For 107 bulk crystals with that warning, the HSE06 gaps were within 0.1 eV of VASP's. Its effect on the slabs is untested.", "warnings": ["Nothing tests how far the two crystals would react in time, or whether this interface could be grown. Other faces, endings or oxygen contents can give very different values."], "substrate": {"formula": "Sb2Se3", "space_group": "Pnma", "lattice_lengths_A": [11.993, 3.991, 11.636], "face": "(100)", "cells_in_the_ending": 1, "outer_planes_before_relaxing": "Se, SbSe at 0.9 Å, SbSe at 2.0 Å, SbSe at 3.0 Å", "on_the_relaxed_bare_face": "each element's outermost atom lies at a depth of 0.0 Å for Se and 0.9 Å for Sb", "hse06_gap_eV": 1.34, "r2scan_rvv10_gap_without_spin_orbit_coupling_eV": 1.12, "spin_orbit_coupling_included": true, "bare_ionisation_energy_eV": 5.47, "bare_electron_affinity_eV": 4.13}, "film": {"formula": "LiF", "space_group": "Fm-3m", "lattice_lengths_A": [3.966, 3.966, 3.966], "face": "(100)", "cells_in_the_ending": 1, "outer_planes_before_relaxing": "LiF, LiF at 2.0 Å", "on_the_relaxed_bare_face": "each element's outermost atom lies at a depth of 0.0 Å for F and 0.1 Å for Li", "note": "The lattice lengths are the unstrained crystal's, and the bare levels the strained film's.", "hse06_gap_eV": 11.85, "r2scan_rvv10_gap_without_spin_orbit_coupling_eV": 10.43, "spin_orbit_coupling_included": false, "bare_ionisation_energy_eV": 9.31, "bare_electron_affinity_eV": -2.54}, "fit": "6 cells of LiF(100) on 1 of Sb₂Se₃(100), with [001] along [010], in 46.4 Å² and 148 atoms; the film is strained by +0.6% and −2.2% in the plane and +0.8% along its normal", "values": {"valence_offset_eV": -3.92, "conduction_offset_eV": 6.59, "work_of_separation_J_per_m2": 0.19, "shortest_distance_across_A": 2.76, "interface_dipole_eV": -0.09, "alignment": "straddling (type I), with the lower conduction edge in Sb₂Se₃ and the higher valence edge in Sb₂Se₃"}, "standard_errors": {}, "definitions": {"valence_offset_eV": "The film's valence edge less the substrate's.", "conduction_offset_eV": "The film's conduction edge less the substrate's.", "work_of_separation_J_per_m2": "The energy to part the interface into two relaxed slabs, with the film still strained.", "shortest_distance_across_A": "The shortest distance between an atom of the substrate and one of the film.", "interface_dipole_eV": "How far joining raises the film's levels against the substrate's, from where a common vacuum level puts them."}, "search": ["the learned potential PET-MAD, with D3's dispersion, relaxed 32 placings, and has a work of separation of 0.28 J/m² for this one", "Sb₂Se₃ ends, before relaxing and in one cell of its face, in Se, SbSe at 0.9 Å, SbSe at 2.0 Å, SbSe at 3.0 Å", "LiF ends, before relaxing and in one cell of its face, in LiF, LiF at 2.0 Å"], "other_endings": [], "bonding": "shortest distance across 2.76 Å (Li–Se, the film's atom first); contacts within 1.17 times their covalent radii and 0.7 Å of both atoms' shortest: Li–Se 2.2 per nm² at 2.76 Å", "structure": {"cell_A": [[3.991, 0.0, 0.0], [0.0, 11.636, 0.0], [0.0, 0.0, 56.0]], "symbols": "Se Sb Se Se Sb Sb Se Se Sb Se Se Sb Se Se Sb Sb Se Se Sb Se Se Sb Se Se Sb Sb Se Se Sb Se Se Sb Se Se Sb Sb Se Se Sb Se Li F Li F Li F Li F Li F Li F Li F Li F Li F Li F Li F Li F Li F Li F Li F Li F Li F Li F Li F Li F Li F Li F Li F Li F Li F Li F Li F Li F Li F Li F Li F Li F Li F Li F Li F Li F Li F Li F Li F Li F Li F Li F Li F Li F Li F Li F Li F Li F Li F Li F Li F Li F Li F Li F", "substrate_atoms": 40, "positions_from_the_learned_potential_A": [[0.99, 2.22, 7.14], [2.99, 0.53, 8.02], [2.99, 5.28, 7.96], [1.0, 10.08, 9.14], [0.99, 4.04, 9.2], [2.99, 7.88, 10.12], [2.99, 1.49, 10.39], [0.99, 6.42, 11.22], [0.99, 11.21, 11.47], [2.99, 9.39, 12.29], [1.0, 3.57, 13.25], [2.99, 5.38, 14.03], [2.99, 0.63, 14.24], [1.0, 7.3, 15.13], [1.0, 2.0, 15.41], [2.99, 9.64, 16.13], [2.99, 4.33, 16.41], [1.0, 11.0, 17.3], [1.0, 6.26, 17.51], [2.99, 8.07, 18.29], [1.0, 2.25, 19.24], [2.99, 0.44, 20.02], [2.99, 5.18, 20.24], [1.0, 10.15, 21.12], [1.0, 3.82, 21.4], [2.99, 7.81, 22.12], [2.99, 1.49, 22.4], [1.0, 6.45, 23.29], [1.0, 11.2, 23.51], [2.99, 9.39, 24.29], [0.97, 3.58, 25.21], [2.96, 5.41, 26.05], [2.96, 0.65, 26.26], [0.96, 7.27, 27.1], [0.97, 2.08, 27.39], [2.95, 9.88, 28.17], [2.96, 4.27, 28.39], [0.95, 11.08, 29.47], [0.95, 6.32, 29.5], [2.95, 8.06, 30.19], [2.85, 4.43, 48.77], [0.85, 4.44, 48.86], [0.86, 4.43, 46.83], [2.85, 4.43, 46.82], [2.85, 4.43, 44.82], [0.85, 4.43, 44.82], [0.85, 4.43, 42.82], [2.85, 4.43, 42.82], [2.85, 4.43, 40.82], [0.85, 4.43, 40.82], [0.85, 4.43, 38.82], [2.85, 4.43, 38.82], [2.85, 4.43, 36.83], [0.85, 4.43, 36.82], [0.85, 4.42, 34.83], [2.85, 4.43, 34.8], [2.85, 4.41, 32.86], [0.85, 4.45, 32.74], [2.85, 8.31, 48.77], [0.85, 8.31, 48.86], [0.86, 8.31, 46.83], [2.85, 8.31, 46.82], [2.85, 8.31, 44.82], [0.85, 8.31, 44.82], [0.85, 8.31, 42.82], [2.85, 8.31, 42.82], [2.85, 8.31, 40.82], [0.85, 8.31, 40.82], [0.85, 8.31, 38.82], [2.85, 8.31, 38.82], [2.85, 8.31, 36.83], [0.85, 8.31, 36.82], [0.86, 8.32, 34.84], [2.85, 8.3, 34.83], [2.86, 8.32, 32.91], [0.86, 8.29, 32.84], [0.85, 6.37, 48.77], [2.85, 6.37, 48.86], [2.85, 6.37, 46.83], [0.85, 6.37, 46.82], [0.85, 6.37, 44.82], [2.85, 6.37, 44.82], [2.85, 6.37, 42.82], [0.85, 6.37, 42.82], [0.85, 6.37, 40.82], [2.85, 6.37, 40.82], [2.85, 6.37, 38.82], [0.85, 6.37, 38.82], [0.85, 6.37, 36.84], [2.85, 6.37, 36.82], [2.85, 6.36, 34.84], [0.86, 6.36, 34.84], [0.86, 6.37, 32.95], [2.85, 6.35, 32.8], [2.85, 0.55, 48.77], [0.85, 0.56, 48.86], [0.86, 0.56, 46.83], [2.85, 0.56, 46.82], [2.85, 0.56, 44.82], [0.85, 0.56, 44.82], [0.85, 0.56, 42.82], [2.85, 0.56, 42.82], [2.85, 0.56, 40.82], [0.85, 0.56, 40.82], [0.85, 0.56, 38.82], [2.85, 0.56, 38.82], [2.85, 0.56, 36.82], [0.85, 0.56, 36.81], [0.85, 0.55, 34.8], [2.85, 0.56, 34.81], [2.85, 0.55, 32.86], [0.86, 0.56, 32.79], [0.85, 10.25, 48.77], [2.85, 10.25, 48.86], [2.85, 10.25, 46.83], [0.85, 10.25, 46.82], [0.85, 10.25, 44.82], [2.85, 10.25, 44.82], [2.85, 10.25, 42.82], [0.85, 10.25, 42.82], [0.85, 10.25, 40.82], [2.85, 10.25, 40.82], [2.85, 10.25, 38.82], [0.85, 10.25, 38.82], [0.85, 10.26, 36.83], [2.85, 10.25, 36.82], [2.85, 10.26, 34.82], [0.86, 10.25, 34.82], [0.86, 10.25, 32.85], [2.85, 10.25, 32.8], [0.85, 2.49, 48.77], [2.85, 2.5, 48.86], [2.85, 2.5, 46.83], [0.85, 2.5, 46.82], [0.85, 2.5, 44.82], [2.85, 2.5, 44.82], [2.85, 2.5, 42.82], [0.85, 2.5, 42.82], [0.85, 2.5, 40.82], [2.85, 2.5, 40.82], [2.85, 2.5, 38.82], [0.85, 2.5, 38.82], [0.85, 2.49, 36.82], [2.85, 2.5, 36.81], [2.85, 2.49, 34.8], [0.85, 2.5, 34.79], [0.86, 2.48, 32.83], [2.85, 2.5, 32.74]], "relaxed_positions_A": [[0.99, 2.22, 7.14], [2.99, 0.53, 8.02], [2.99, 5.28, 7.96], [1.0, 10.08, 9.14], [0.99, 4.04, 9.2], [2.99, 7.88, 10.12], [2.99, 1.49, 10.39], [0.99, 6.42, 11.22], [0.99, 11.21, 11.47], [2.99, 9.39, 12.29], [1.0, 3.57, 13.25], [2.99, 5.38, 14.03], [2.99, 0.63, 14.24], [1.0, 7.3, 15.13], [1.0, 2.0, 15.41], [2.99, 9.64, 16.13], [2.99, 4.33, 16.41], [1.0, 11.0, 17.3], [1.0, 6.26, 17.51], [2.99, 8.07, 18.29], [1.0, 2.25, 19.24], [2.99, 0.44, 20.02], [2.99, 5.18, 20.24], [1.0, 10.15, 21.12], [1.0, 3.82, 21.4], [2.99, 7.81, 22.12], [2.99, 1.49, 22.4], [1.0, 6.45, 23.29], [1.0, 11.2, 23.51], [2.99, 9.39, 24.29], [0.96, 3.56, 25.16], [2.95, 5.41, 25.97], [2.96, 0.66, 26.23], [0.96, 7.29, 27.02], [0.96, 2.1, 27.35], [2.95, 9.89, 28.11], [2.95, 4.31, 28.32], [0.96, 11.07, 29.43], [0.96, 6.36, 29.42], [2.95, 8.09, 30.15], [2.86, 4.42, 48.79], [0.86, 4.43, 48.88], [0.86, 4.43, 46.85], [2.86, 4.43, 46.84], [2.85, 4.43, 44.84], [0.86, 4.43, 44.84], [0.86, 4.43, 42.84], [2.85, 4.43, 42.84], [2.85, 4.43, 40.84], [0.86, 4.43, 40.84], [0.86, 4.43, 38.84], [2.85, 4.43, 38.84], [2.85, 4.42, 36.84], [0.86, 4.42, 36.84], [0.86, 4.42, 34.84], [2.85, 4.42, 34.84], [2.86, 4.41, 32.88], [0.86, 4.43, 32.79], [2.86, 8.3, 48.79], [0.86, 8.31, 48.88], [0.86, 8.3, 46.85], [2.86, 8.3, 46.84], [2.85, 8.3, 44.84], [0.86, 8.3, 44.84], [0.86, 8.3, 42.84], [2.85, 8.3, 42.84], [2.85, 8.3, 40.84], [0.86, 8.3, 40.84], [0.86, 8.3, 38.84], [2.85, 8.3, 38.84], [2.85, 8.31, 36.84], [0.86, 8.3, 36.84], [0.86, 8.31, 34.84], [2.86, 8.3, 34.85], [2.86, 8.31, 32.9], [0.87, 8.29, 32.87], [0.86, 6.36, 48.79], [2.86, 6.37, 48.88], [2.86, 6.37, 46.85], [0.86, 6.37, 46.84], [0.86, 6.37, 44.84], [2.85, 6.37, 44.84], [2.85, 6.37, 42.84], [0.86, 6.37, 42.84], [0.86, 6.37, 40.84], [2.85, 6.37, 40.84], [2.85, 6.37, 38.84], [0.86, 6.37, 38.84], [0.86, 6.36, 36.85], [2.85, 6.36, 36.84], [2.85, 6.36, 34.85], [0.86, 6.35, 34.86], [0.86, 6.36, 32.94], [2.86, 6.34, 32.84], [2.86, 0.55, 48.79], [0.86, 0.55, 48.88], [0.86, 0.55, 46.85], [2.86, 0.55, 46.84], [2.85, 0.55, 44.84], [0.86, 0.55, 44.84], [0.86, 0.55, 42.84], [2.85, 0.55, 42.84], [2.85, 0.55, 40.84], [0.86, 0.55, 40.84], [0.86, 0.55, 38.84], [2.85, 0.55, 38.84], [2.85, 0.55, 36.84], [0.86, 0.55, 36.84], [0.86, 0.54, 34.82], [2.85, 0.55, 34.84], [2.86, 0.54, 32.86], [0.86, 0.56, 32.81], [0.86, 10.24, 48.79], [2.86, 10.24, 48.88], [2.86, 10.24, 46.85], [0.86, 10.24, 46.84], [0.86, 10.24, 44.84], [2.85, 10.24, 44.84], [2.85, 10.24, 42.84], [0.86, 10.24, 42.84], [0.86, 10.24, 40.84], [2.85, 10.24, 40.84], [2.85, 10.24, 38.84], [0.86, 10.24, 38.84], [0.86, 10.25, 36.84], [2.85, 10.25, 36.84], [2.86, 10.25, 34.82], [0.86, 10.25, 34.84], [0.86, 10.24, 32.83], [2.86, 10.25, 32.83], [0.86, 2.48, 48.79], [2.86, 2.49, 48.88], [2.86, 2.49, 46.85], [0.86, 2.49, 46.84], [0.86, 2.49, 44.84], [2.85, 2.49, 44.84], [2.85, 2.49, 42.84], [0.86, 2.49, 42.84], [0.86, 2.49, 40.84], [2.85, 2.49, 40.84], [2.85, 2.49, 38.84], [0.86, 2.49, 38.84], [0.86, 2.48, 36.84], [2.85, 2.49, 36.84], [2.85, 2.48, 34.83], [0.86, 2.49, 34.83], [0.86, 2.48, 32.86], [2.86, 2.49, 32.8]], "largest_force_eV_per_A": 0.035}, "run_times": ["structure search with the learned potential PET-MAD and D3 (148 atoms): 357 s on 16 vCPUs (AMD EPYC).", "r²SCAN+rVV10 potentials and edges of a bulk crystal in our DFT code, 2 runs (2 to 20 atoms): 4 to 27 s each on 16 vCPUs (AMD EPYC).", "HSE06 band edges of a bulk crystal in our DFT code, 2 runs (2 to 20 atoms): 4 to 43 s each on 16 vCPUs (AMD EPYC).", "r²SCAN+rVV10 relaxation of a slab in our DFT code, 3 runs (40 to 148 atoms): 56 to 789 s each on 16 vCPUs (Intel Xeon).", "r²SCAN+rVV10 single point of a slab in our DFT code, 3 runs (40 to 148 atoms): 27 to 385 s each on 16 vCPUs (AMD EPYC, Intel Xeon)."]}